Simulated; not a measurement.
{"formula": "Eu2RhAl4Ge2", "space_group": "I4/mmm", "property": "orbital make-up of the electronic states", "method": {"name": "r²SCAN, with Löwdin's projections of the states", "program": "our DFT code", "known_error": "In our tests on 61 crystals, our DFT code and VASP agreed within 0.05 eV on a centre and 1 point on a share nine times in ten, but another choice of orbitals often changes a share by 10 to 60% of itself, and typically moves a centre by 0.1 eV, or by 0.3 for an early metal's d and 0.7 for a metal's p."}, "notes": ["Our DFT code projects the states on free atoms' orbitals, made orthogonal by Löwdin's method, and our own script averages over energy, so counts and shares are approximate.", "A shell's centre is the mean energy of the middle 80% of its filled states, over all its element's atoms, and its marks are the means around their 10% and 90% points. Its count includes its share of the bonds, so a formally empty shell has one too.", "Energies are from the Fermi level, and states are counted down to −12 eV, or −17 for Eu 5d, Al 3p, Ge 4s and Ge 4p. A shell may have gaps between its marks, so its centre is a mean and needn't be a level. Weight in a distant band can pull a mark far out, and the centre too.", "Densities of states are of both spins, and are converged to about 5%, except beside narrow peaks and in dips. Those at the Fermi level are averaged over about 0.1 eV, so beside a steep edge they take in its tail.", "The rest of the states lies in shells that aren't named, such as most elements' outer s, or in no orbital, as between the atoms. Most metals' empty p shells aren't projected on, so their neighbours' counts and shares take in part of that weight.", "The d shell of Eu is wide enough to take in part of the neighbours' states, so its weight in the filled states and at the Fermi level can be too high.", "These states are calculated without spin–orbit coupling, which would split Eu 4f.", "The remaining notes are on the crystal's structure and ground state.", "r²SCAN puts Eu's filled 4f levels too high, which narrows the gap of a compound of divalent Eu or closes it, and its volume can be 5% too small.", "r²SCAN can choose the wrong magnetic order in a metal."], "structure": {"cell": {"a": 4.229, "c": 20.332}, "sites": [["Eu", "4e", 0, 0, 0.1861], ["Rh", "2a", 0, 0, 0], ["Al", "8g", 0, 0.5, 0.0668], ["Ge", "4e", 0, 0, 0.3471]], "relaxed_in": "r²SCAN", "starting_structure": "a guess, made by putting other elements into another crystal's structure, and relaxing or resizing it with learned potentials"}, "values": {"filled_shells": {"Eu 5d": {"electrons_per_atom": 1.8, "centre_eV": -2.88, "lower_mark_eV": -8.1, "upper_mark_eV": -0.4}, "Eu 4f": {"electrons_per_atom": 6.8, "centre_eV": -0.42, "lower_mark_eV": -0.6, "upper_mark_eV": -0.3}, "Rh 4d": {"electrons_per_atom": 8.5, "centre_eV": -3.34, "lower_mark_eV": -5.1, "upper_mark_eV": -1.8}, "Al 3p": {"electrons_per_atom": 1.9, "centre_eV": -3.77, "lower_mark_eV": -8.5, "upper_mark_eV": -1.0}, "Ge 4s": {"electrons_per_atom": 1.3, "centre_eV": -8.46, "lower_mark_eV": -10.0, "upper_mark_eV": -4.7}, "Ge 4p": {"electrons_per_atom": 2.9, "centre_eV": -2.58, "lower_mark_eV": -5.5, "upper_mark_eV": -1.0}}, "states_at_the_fermi_level_per_eV_per_atom": 0.5, "mean_states_per_eV_per_atom_in_ranges_from_the_fermi_level": {"−1.5 to 0 eV": 1.32, "−0.3 to 0 eV": 0.93, "0 to 0.3 eV": 0.38, "0 to 1.5 eV": 0.34}, "shares_at_the_fermi_level_percent": {"Eu 4f": 30, "Eu 5d": 29, "Al 3p": 19, "Ge 4p": 11, "Rh 4d": 3, "Ge 4s": 1, "the rest": 7}, "states_at_the_fermi_level_per_eV_per_atom_of_its_element": {"Eu 5d": 0.64, "Eu 4f": 0.68, "Rh 4d": 0.15, "Al 3p": 0.21, "Ge 4s": 0.012, "Ge 4p": 0.26}}, "ground_state": {"method": "r²SCAN", "program": "our DFT code", "energy_above_hull_meV_per_atom": 0, "magnetic_order": "antiferromagnetic"}, "notes_on_the_results": {"notes": ["Within 1.5 eV of the Fermi level the density of states, per eV and atom and averaged over about 0.1 eV, is highest (5.04) at −0.40 eV. It stays above half of that from −0.58 to −0.28 eV. Within 1.5 eV of the Fermi level it is lowest (0.16) at +0.70 eV."]}, "run_times": {"this_property": ["Our DFT code, r²SCAN single point with density of states (18 atoms, 243 k-points, 1,024-point k-mesh for the density of states, spin-polarised): 91 s on 16 vCPUs (Intel Xeon)."]}}